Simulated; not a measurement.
{"subject": "Diffusion of In along the Σ3 (112)[1-10] symmetric tilt boundary of Mo (bcc)", "series": ["Solutes and the host's own atoms diffusing along the Σ3 (112)[1-10] symmetric tilt boundary of Mo (bcc), in which the moving element changes", "Diffusion of In along grain boundaries of Mo (bcc), in which the boundary changes", "Diffusion of In along the Σ3 (112)[1-10] symmetric tilt boundary of metals, in which the host changes"], "method": "Plane-wave PAW r²SCAN, at a cutoff of 450 eV, with no spin–orbit coupling, zero-point energy, tunnelling or entropy. The periodic cell has 120 sites and one defect, 8.9 Å from its images. Its size is fixed, as are the atoms at its second boundary, 12.9 Å away. The perfect crystal's cell has 128 sites, and meshes that are about as dense. A learned potential proposed the defect's forms and the hops between them, some of several atoms at once, within about 4.5 Å of the boundary. An optimiser of ours then relaxed on r²SCAN's forces the forms that might be lowest, and the forms and saddles of the lowest routes, aiming at 0.03 eV/Å, on 6 k-points and with a Gaussian smearing of 0.25 eV. Those runs had no spin. It passed by those of the host's hops that the potential, corrected by the case's DFT results, put about 0.3 eV or more under their route's top. Hops in which atoms pass from site to site in a ring round the cell were left out. Each relaxed hop was traced from end to end, in steps that move no atom by more than about 1 Å, so a short one may have no points but its ends and its top. No frequencies were calculated. Each energy is a single point on 30 k-points, with a search for lower electronic states, extrapolated from a smearing of 0.15 eV. There the program solves a few k-points and interpolates to the rest, and the search's trials take a coarser mesh. The other methods are such single points on r²SCAN's deciding structures, on 30 k-points, scaled to their own volume of Mo: PBEsol (300 eV, lengths × 0.9932) and RPBE (300 eV, lengths × 1.008). Lengths, charges and moments are r²SCAN's. A route is a chain of hops that carries In on without end, at least partly along the named direction, and its migration barrier is its highest point over that defect's lowest form. A guest and its vacancy or extra atom travel together, within about half the cell's width, so routes on which they part are left out. Each activation energy counts from the lowest state in its own cell, so where the boundary binds the mover it can have a higher one than the crystal and still carry more. An activation energy adds the cost of forming that defect from the lowest state of In in the same cell, with the host's atoms taken from or given to the perfect crystal.", "known_errors": "In random cases without a gap, a second search, twice as hard and on another potential, changed the easiest direction's value by 0.03 eV on average (2% of the mean value), and by over 0.1 eV in 4 of 32, and the other direction's by 0.02 eV on average (1% of the mean value), and by over 0.1 eV in 3 of 32. In tests, mostly of metals' grain boundaries, a new search in a cell of about twice the area changed the easiest direction's value by 0.15 eV on average (8% of the mean value), and by over 0.1 eV in 7 of 12, and the other direction's by 0.13 eV on average (6% of the mean value), and by over 0.1 eV in 3 of 11. One ordered boundary or interface at 0 K isn't a real one, which is more disordered and has many routes.", "lab_check": "This sort missed its lab check, of activation energies in metals. Differences between guests in one metal were off by 0.41 eV, or 148% of their measured size. Differences between metals' self-diffusion were off by 0.50 eV, or 54% of their measured size. Most guests' measurements are of the triple product, which includes segregation, and were compared with the route's top over the guest in the perfect crystal. The median of three of our higher-energy boundaries stood for a polycrystal. Each was taken in its easiest direction, though a real polycrystal needs the harder ones too.", "clean_boundary": {"method": "r²SCAN", "crystal": "bcc", "sigma": 3, "disorientation_deg": 60.0, "energy_J_m2": 0.627, "excess_volume_A": 0.07, "work_of_separation_J_m2": 5.64, "roomiest_hole_radius_A": 1.95, "roomiest_hole_radius_in_the_bulk_A": 1.76, "repeat_in_coincidence_cells": 1, "found_by": "A search of 3,682 trials on interatomic potentials, ranked by the learned PET-MAD, varied the grains' slide, the boundary's number of atoms and its repeat, at the crystal's composition. r²SCAN relaxed the lowest candidates, and this is the lowest of those that ended soundly, or the simplest that ties with it."}, "in_the_perfect_crystal": [{"defect": "In on a site", "searched": {"PET-MAD": {"starts": 5, "forms": 1}, "r²SCAN": {"forms": 1}}, "forms": [{"form": "A", "In": {"neighbours_A": {"Mo": [2.8, 2.8, 2.81, 2.81, 2.81, 2.81, 2.81, 2.81, 3.13, 3.13, 3.13, 3.13, 3.13, 3.13]}, "next_atom_beyond_those_A": 4.47, "Voronoi_volume_A3": 16.6, "from_the_nearest_Mo_site_A": 0.0, "Bader_charge_e": -0.07}, "over_the_lowest_form_eV": {"r²SCAN": 0.0}}], "lowest_form_over_the_lowest_state_of_In_here_eV": {"r²SCAN": 0.0, "PBEsol": 0.0, "RPBE": 0.0}}, {"defect": "In in place of Mo, with one Mo vacancy", "searched": {"PET-MAD": {"starts": 25, "forms": 6, "paths": 13}, "r²SCAN": {"forms": 2, "paths": 2}}, "forms": [{"form": "A", "In": {"neighbours_A": {"Mo": [2.76, 2.76, 2.76, 2.87, 2.87, 2.87, 2.99, 3.0, 3.0, 3.02, 3.29, 3.29, 3.29]}, "next_atom_beyond_those_A": 4.21, "Voronoi_volume_A3": 18.7, "from_the_nearest_Mo_site_A": 0.28, "Bader_charge_e": -0.05}, "emptiest_Mo_site_before_it_was_emptied": {"neighbours_A": {"Mo": [2.73, 2.73, 2.73, 2.73, 2.73, 2.73, 2.73, 2.73, 3.15, 3.15, 3.15, 3.15, 3.15, 3.15]}, "next_atom_beyond_those_A": 4.46, "Voronoi_volume_A3": 15.6}, "nearest_atom_to_that_site_now_A": 2.45, "In_to_that_A": 2.45, "over_the_lowest_form_eV": {"r²SCAN": 0.0}}, {"form": "B", "In": {"neighbours_A": {"Mo": [2.8, 2.81, 2.81, 2.81, 2.81, 2.81, 2.82, 2.82, 3.12, 3.12, 3.12, 3.12, 3.15, 3.15]}, "next_atom_beyond_those_A": 4.45, "Voronoi_volume_A3": 16.6, "from_the_nearest_Mo_site_A": 0.02, "Bader_charge_e": -0.06}, "emptiest_Mo_site_before_it_was_emptied": {"neighbours_A": {"Mo": [2.73, 2.73, 2.73, 2.73, 2.73, 2.73, 2.73, 2.73, 3.15, 3.15, 3.15, 3.15, 3.15, 3.15]}, "next_atom_beyond_those_A": 4.46, "Voronoi_volume_A3": 15.6}, "nearest_atom_to_that_site_now_A": 2.68, "In_to_that_A": 4.44, "over_the_lowest_form_eV": {"r²SCAN": 0.57}}], "lowest_form_over_the_lowest_state_of_In_here_eV": {"r²SCAN": 2.49, "PBEsol": 2.42, "RPBE": 2.2}, "main_hops": [{"hop": 1, "between_forms": ["A", "A"], "atoms_that_move_A": [["In", 2.17]], "In_at_the_top": {"neighbours_A": {"Mo": [2.73, 2.73, 2.73, 2.73, 2.73, 2.73]}, "next_atom_beyond_those_A": 3.4, "Voronoi_volume_A3": 20.2, "Bader_charge_e": 0.03}, "top_over_its_two_ends_eV": {"r²SCAN": [0.55, 0.55]}, "top_over_the_lowest_form_eV": {"r²SCAN": 0.55}}, {"hop": 2, "between_forms": ["A", "B"], "atoms_that_move_A": [["Mo", 2.67]], "Mo_at_the_top": {"neighbours_A": {"Mo": [2.64, 2.66, 2.66, 2.7, 2.7, 2.76, 3.2, 3.2], "In": [3.07]}, "next_atom_beyond_those_A": 3.59, "Voronoi_volume_A3": 19.1, "Bader_charge_e": 0.11}, "top_over_its_two_ends_eV": {"r²SCAN": [1.62, 1.05]}, "top_over_the_lowest_form_eV": {"r²SCAN": 1.62}}], "lowest_route_in_any_direction": {"hops_in_a_repeat": 7, "repeat_A": 2.74, "highest_hop": 2, "migration_barrier_eV": {"r²SCAN": 1.62, "PBEsol": 1.52, "RPBE": 1.46}}}, {"defect": "In as an interstitial, or on a site beside an interstitial Mo atom", "not_calculated": "The learned potential put this defect's forms, and any routes that it found, over 1 eV above another's."}], "at_the_boundary": [{"defect": "In on a site", "searched": {"PET-MAD": {"starts": 20, "forms": 4}, "r²SCAN": {"forms": 2}}, "forms": [{"form": "A", "In": {"height_A": 0.0, "neighbours_A": {"Mo": [2.8, 2.81, 2.81, 2.84, 2.85, 2.85, 2.85, 2.86, 3.12, 3.12, 3.12, 3.12, 3.23, 3.23]}, "next_atom_beyond_those_A": 4.43, "Voronoi_volume_A3": 17.1, "from_the_nearest_Mo_site_A": 0.08, "Bader_charge_e": -0.09}, "over_the_lowest_form_eV": {"r²SCAN": 0.0}}], "lowest_form_over_the_lowest_state_of_In_here_eV": {"r²SCAN": 0.0, "PBEsol": 0.0, "RPBE": 0.0}}, {"defect": "In in place of Mo, with one Mo vacancy", "searched": {"PET-MAD": {"starts": 111, "forms": 87, "paths": 195}, "r²SCAN": {"forms": 11, "paths": 9, "further_tops_looked_at": 1}}, "forms": [{"form": "A", "In": {"height_A": 1.29, "neighbours_A": {"Mo": [2.72, 2.73, 2.73, 2.92, 2.93, 2.93, 2.96, 2.96, 2.97, 3.19, 3.38, 3.46, 3.46]}, "next_atom_beyond_those_A": 4.05, "Voronoi_volume_A3": 19.1, "from_the_nearest_Mo_site_A": 0.51, "Bader_charge_e": -0.06}, "emptiest_Mo_site_before_it_was_emptied": {"height_A": 1.36, "neighbours_A": {"Mo": [2.69, 2.71, 2.71, 2.72, 2.73, 2.73, 2.77, 2.77, 3.13, 3.14, 3.14, 3.17, 3.17]}, "next_atom_beyond_those_A": 3.85, "Voronoi_volume_A3": 15.9}, "nearest_atom_to_that_site_now_A": 2.23, "In_to_that_A": 2.23, "over_the_lowest_form_eV": {"r²SCAN": 0.0}}, {"form": "B", "In": {"height_A": 1.33, "neighbours_A": {"Mo": [2.74, 2.74, 2.79, 2.79, 2.88, 2.88, 2.98, 2.98, 3.06, 3.29, 3.33, 3.33, 3.55]}, "next_atom_beyond_those_A": 4.05, "Voronoi_volume_A3": 19.1, "from_the_nearest_Mo_site_A": 0.29, "Bader_charge_e": -0.05}, "emptiest_Mo_site_before_it_was_emptied": {"height_A": 1.36, "neighbours_A": {"Mo": [2.69, 2.71, 2.71, 2.72, 2.73, 2.73, 2.77, 2.77, 3.13, 3.14, 3.14, 3.17, 3.17]}, "next_atom_beyond_those_A": 3.85, "Voronoi_volume_A3": 15.9}, "nearest_atom_to_that_site_now_A": 2.44, "In_to_that_A": 2.44, "over_the_lowest_form_eV": {"r²SCAN": 0.03}}, {"form": "C", "In": {"height_A": 0.89, "neighbours_A": {"Mo": [2.77, 2.77, 2.82, 2.88, 2.94, 2.94, 2.98, 2.98, 3.14, 3.34, 3.35, 3.42, 3.45, 3.59]}, "next_atom_beyond_those_A": 4.21, "Voronoi_volume_A3": 20.0, "from_the_nearest_Mo_site_A": 0.47, "Bader_charge_e": -0.01}, "emptiest_Mo_site_before_it_was_emptied": {"height_A": 1.36, "neighbours_A": {"Mo": [2.69, 2.71, 2.71, 2.72, 2.73, 2.73, 2.77, 2.77, 3.13, 3.14, 3.14, 3.17, 3.17]}, "next_atom_beyond_those_A": 3.85, "Voronoi_volume_A3": 15.9}, "nearest_atom_to_that_site_now_A": 2.25, "In_to_that_A": 2.25, "over_the_lowest_form_eV": {"r²SCAN": 0.08}}, {"form": "D", "In": {"height_A": 2.45, "neighbours_A": {"Mo": [2.76, 2.77, 2.78, 2.85, 2.87, 2.87, 2.97, 3.01, 3.02, 3.04, 3.28, 3.29, 3.32]}, "next_atom_beyond_those_A": 4.16, "Voronoi_volume_A3": 18.7, "from_the_nearest_Mo_site_A": 0.3, "Bader_charge_e": -0.07}, "emptiest_Mo_site_before_it_was_emptied": {"height_A": 1.36, "neighbours_A": {"Mo": [2.69, 2.71, 2.71, 2.72, 2.73, 2.73, 2.77, 2.77, 3.13, 3.14, 3.14, 3.17, 3.17]}, "next_atom_beyond_those_A": 3.85, "Voronoi_volume_A3": 15.9}, "nearest_atom_to_that_site_now_A": 2.42, "In_to_that_A": 2.42, "over_the_lowest_form_eV": {"r²SCAN": 0.19}}, {"form": "E", "In": {"height_A": 1.47, "neighbours_A": {"Mo": [2.76, 2.77, 2.81, 2.83, 2.87, 2.9, 2.94, 2.94, 2.99, 3.11, 3.28, 3.36]}, "next_atom_beyond_those_A": 3.76, "Voronoi_volume_A3": 19.0, "from_the_nearest_Mo_site_A": 0.35, "Bader_charge_e": -0.08}, "emptiest_Mo_site_before_it_was_emptied": {"height_A": 2.61, "neighbours_A": {"Mo": [2.71, 2.71, 2.72, 2.73, 2.73, 2.73, 2.73, 2.76, 3.14, 3.14, 3.14, 3.14, 3.15, 3.19]}, "next_atom_beyond_those_A": 4.44, "Voronoi_volume_A3": 15.6}, "nearest_atom_to_that_site_now_A": 2.38, "In_to_that_A": 2.38, "over_the_lowest_form_eV": {"r²SCAN": 0.26}}, {"form": "F", "In": {"height_A": 1.3, "neighbours_A": {"Mo": [2.73, 2.79, 2.79, 2.8, 2.82, 2.84, 2.85, 2.86, 3.11, 3.11, 3.11, 3.14, 3.14]}, "next_atom_beyond_those_A": 3.72, "Voronoi_volume_A3": 16.8, "from_the_nearest_Mo_site_A": 0.08, "Bader_charge_e": -0.14}, "emptiest_Mo_site_before_it_was_emptied": {"height_A": 1.36, "neighbours_A": {"Mo": [2.69, 2.71, 2.71, 2.72, 2.73, 2.73, 2.77, 2.77, 3.13, 3.14, 3.14, 3.17, 3.17]}, "next_atom_beyond_those_A": 3.85, "Voronoi_volume_A3": 15.9}, "nearest_atom_to_that_site_now_A": 2.55, "In_to_that_A": 3.86, "over_the_lowest_form_eV": {"r²SCAN": 0.6}}, {"form": "G", "In": {"height_A": 2.6, "neighbours_A": {"Mo": [2.74, 2.75, 2.76, 2.87, 2.87, 2.87, 3.0, 3.01, 3.01, 3.03, 3.26, 3.27, 3.29]}, "next_atom_beyond_those_A": 4.21, "Voronoi_volume_A3": 18.6, "from_the_nearest_Mo_site_A": 0.26, "Bader_charge_e": -0.05}, "emptiest_Mo_site_before_it_was_emptied": {"height_A": 2.61, "neighbours_A": {"Mo": [2.71, 2.71, 2.72, 2.73, 2.73, 2.73, 2.73, 2.76, 3.14, 3.14, 3.14, 3.14, 3.15, 3.19]}, "next_atom_beyond_those_A": 4.44, "Voronoi_volume_A3": 15.6}, "nearest_atom_to_that_site_now_A": 2.47, "In_to_that_A": 2.47, "over_the_lowest_form_eV": {"r²SCAN": 0.67}}, {"form": "H", "In": {"height_A": 2.58, "neighbours_A": {"Mo": [2.79, 2.8, 2.81, 2.81, 2.82, 2.82, 2.82, 2.83, 3.08, 3.11, 3.12, 3.13, 3.15, 3.16]}, "next_atom_beyond_those_A": 4.44, "Voronoi_volume_A3": 16.6, "from_the_nearest_Mo_site_A": 0.04, "Bader_charge_e": -0.06}, "emptiest_Mo_site_before_it_was_emptied": {"height_A": 1.36, "neighbours_A": {"Mo": [2.69, 2.71, 2.71, 2.72, 2.73, 2.73, 2.77, 2.77, 3.13, 3.14, 3.14, 3.17, 3.17]}, "next_atom_beyond_those_A": 3.85, "Voronoi_volume_A3": 15.9}, "nearest_atom_to_that_site_now_A": 2.58, "In_to_that_A": 4.4, "over_the_lowest_form_eV": {"r²SCAN": 0.82}}], "lowest_form_over_the_lowest_state_of_In_here_eV": {"r²SCAN": 2.16, "PBEsol": 2.15, "RPBE": 1.93}, "main_hops": [{"hop": 1, "between_forms": ["A", "B"], "atoms_that_move_A": [["In", 1.93]], "In_at_the_top": {"height_A": 1.25, "neighbours_A": {"Mo": [2.72, 2.73, 2.74, 2.77, 2.77, 2.86, 2.95]}, "next_atom_beyond_those_A": 3.31, "Voronoi_volume_A3": 20.1, "Bader_charge_e": -0.03}, "top_over_its_two_ends_eV": {"r²SCAN": [0.2, 0.17]}, "top_over_the_lowest_form_eV": {"r²SCAN": 0.2}}, {"hop": 2, "between_forms": ["D", "E"], "atoms_that_move_A": [["In", 2.08]], "In_at_the_top": {"height_A": 1.93, "neighbours_A": {"Mo": [2.73, 2.73, 2.74, 2.74, 2.75, 2.76]}, "next_atom_beyond_those_A": 3.35, "Voronoi_volume_A3": 20.2, "Bader_charge_e": -0.01}, "top_over_its_two_ends_eV": {"r²SCAN": [0.49, 0.42]}, "top_over_the_lowest_form_eV": {"r²SCAN": 0.68}}, {"hop": 3, "between_forms": ["F", "B"], "atoms_that_move_A": [["Mo", 2.43]], "Mo_at_the_top": {"height_A": 0.14, "neighbours_A": {"Mo": [2.57, 2.57, 2.8, 2.8, 2.97, 3.05], "In": [2.86]}, "next_atom_beyond_those_A": 3.25, "Voronoi_volume_A3": 19.8, "Bader_charge_e": 0.14}, "top_over_its_two_ends_eV": {"r²SCAN": [0.9, 1.47]}, "top_over_the_lowest_form_eV": {"r²SCAN": 1.5}}, {"hop": 4, "between_forms": ["G", "H"], "atoms_that_move_A": [["Mo", 2.61]], "Mo_at_the_top": {"height_A": 2.09, "neighbours_A": {"Mo": [2.63, 2.68, 2.69, 2.71, 2.73, 2.74]}, "next_atom_beyond_those_A": 3.08, "Voronoi_volume_A3": 18.9, "Bader_charge_e": 0.08}, "top_over_its_two_ends_eV": {"r²SCAN": [1.06, 0.91]}, "top_over_the_lowest_form_eV": {"r²SCAN": 1.73}}], "lowest_route_along_[1-10]": {"hops_in_a_repeat": 12, "repeat_A": {"[1-10]": 4.46, "[11-1]": 0.0}, "highest_hop": 4, "migration_barrier_eV": {"r²SCAN": 1.73, "PBEsol": 1.64, "RPBE": 1.58}}, "lowest_route_along_[11-1]": {"hops_in_a_repeat": 5, "repeat_A": {"[1-10]": 0.0, "[11-1]": 2.73}, "highest_hop": 3, "migration_barrier_eV": {"r²SCAN": 1.5, "PBEsol": 1.38, "RPBE": 1.36}}}, {"defect": "In as an interstitial, or on a site beside an interstitial Mo atom", "not_calculated": "The learned potential put this defect's forms, and any routes that it found, over 1 eV above another's."}], "result": {"in the perfect crystal": {"carried_in_r²SCAN_by": "In in place of Mo, with one Mo vacancy", "activation_energy_eV": {"r²SCAN": 4.1, "PBEsol": 3.94, "RPBE": 3.66}}, "along [1-10]": {"carried_in_r²SCAN_by": "In in place of Mo, with one Mo vacancy", "activation_energy_eV": {"r²SCAN": 3.89, "PBEsol": 3.79, "RPBE": 3.51}}, "along [11-1]": {"carried_in_r²SCAN_by": "In in place of Mo, with one Mo vacancy", "activation_energy_eV": {"r²SCAN": 3.66, "PBEsol": 3.53, "RPBE": 3.29}}, "segregation_energy_eV_negative_if_bound": {"r²SCAN": -0.23, "PBEsol": -0.2, "RPBE": -0.21}, "easiest_top_over_the_lowest_state_in_the_perfect_crystal_eV": {"r²SCAN": 3.43, "PBEsol": 3.33, "RPBE": 3.08}, "easiest_direction_less_the_perfect_crystal_eV": {"r²SCAN": -0.45, "PBEsol": -0.41, "RPBE": -0.37}, "agreement": "The methods agree on the sign. In r²SCAN, PBEsol and RPBE the activation energy is lower along the boundary. They span 0.08 eV, or 18% of the largest.", "with_the_segregation_energy_counted": {"about": "That difference plus the segregation energy is the change in the activation energy of the flux of In, while it's dilute and in equilibrium with the perfect crystal. A strongly bound one soon fills its sites, and then gains less.", "easiest_direction_less_the_perfect_crystal_eV": {"r²SCAN": -0.67, "PBEsol": -0.61, "RPBE": -0.58}, "agreement": "The methods agree on the sign. In r²SCAN, PBEsol and RPBE that flux has a lower activation energy along the boundary. They span 0.09 eV, or 13% of the largest."}, "log10_rates": {"about": "The common logarithm of (kT/h) exp(−E/kT), per second, with that activation energy as E. The prefactor is assumed, and entropies and correlation are left out, so it may be off by a few powers of ten.", "at_100_C": {"easiest direction": {"r²SCAN": -36.5, "PBEsol": -34.8, "RPBE": -31.5, "spread": 5.0}, "perfect crystal": {"r²SCAN": -42.5, "PBEsol": -40.3, "RPBE": -36.5, "spread": 6.0}}, "at_400_C": {"easiest direction": {"r²SCAN": -14.3, "PBEsol": -13.3, "RPBE": -11.5, "spread": 2.8}, "perfect crystal": {"r²SCAN": -17.5, "PBEsol": -16.4, "RPBE": -14.3, "spread": 3.2}}}}, "structures": {"of": "In in place of Mo, with one Mo vacancy, at the boundary, relaxed in r²SCAN", "cell_A": [[8.9117, 0.0, 0.0], [4.4559, 8.186, 0.0], [0.0, 0.0, 25.8702]], "boundary_at_z_A": 12.94, "symbols": "Mo Mo Mo Mo Mo Mo Mo Mo Mo Mo Mo Mo Mo Mo Mo Mo Mo Mo Mo Mo Mo Mo Mo Mo Mo Mo Mo Mo Mo Mo Mo Mo Mo Mo Mo Mo Mo Mo Mo Mo Mo Mo Mo Mo Mo Mo Mo Mo Mo Mo Mo Mo Mo Mo Mo Mo Mo Mo Mo Mo Mo Mo Mo Mo Mo Mo Mo Mo Mo Mo Mo Mo Mo Mo Mo Mo Mo Mo Mo Mo Mo Mo Mo Mo Mo Mo Mo Mo Mo Mo Mo Mo Mo Mo Mo Mo Mo Mo Mo Mo Mo Mo Mo Mo Mo Mo Mo Mo Mo Mo Mo Mo Mo Mo Mo Mo Mo Mo In", "lowest_form_A": [[2.23, 0.47, 0.0], [0.0, 2.27, 1.36], [0.0, 2.27, 24.51], [6.68, 0.47, 0.0], [4.46, 2.27, 1.36], [4.46, 2.27, 24.51], [6.68, 3.2, 0.0], [4.46, 5.0, 1.36], [4.46, 5.0, 24.51], [6.68, 5.92, 0.0], [4.46, 7.73, 1.36], [4.46, 7.73, 24.51], [11.14, 3.2, 0.0], [8.91, 5.0, 1.36], [8.91, 5.0, 24.51], [11.14, 5.92, 0.0], [8.91, 7.73, 1.36], [8.91, 7.73, 24.51], [2.23, 1.38, 2.61], [-0.0, 0.45, 3.9], [2.22, 2.28, 5.18], [-0.0, 1.38, 6.48], [2.24, 0.46, 7.75], [-0.01, 2.28, 9.05], [2.31, 1.39, 10.28], [2.26, 2.28, 12.95], [-0.01, 0.42, 14.31], [2.22, 1.36, 15.54], [-0.01, 2.27, 16.8], [2.22, 0.45, 18.11], [-0.0, 1.36, 19.4], [2.22, 2.27, 20.69], [-0.0, 0.44, 21.97], [2.23, 1.37, 23.26], [6.68, 1.38, 2.61], [4.45, 0.45, 3.9], [6.68, 2.28, 5.19], [4.45, 1.37, 6.47], [6.67, 0.46, 7.75], [4.45, 2.29, 9.03], [6.59, 1.38, 10.28], [4.45, 0.42, 11.58], [6.63, 2.28, 12.95], [4.45, 0.45, 14.3], [6.68, 1.36, 15.54], [4.45, 2.27, 16.83], [6.68, 0.45, 18.11], [4.45, 1.36, 19.4], [6.68, 2.27, 20.69], [4.45, 0.44, 21.97], [6.68, 1.37, 23.26], [6.68, 4.1, 2.62], [4.45, 3.18, 3.9], [6.68, 5.01, 5.18], [4.45, 4.1, 6.48], [6.69, 3.21, 7.76], [4.45, 5.01, 9.06], [6.69, 4.09, 10.34], [4.45, 3.24, 11.58], [6.67, 5.0, 12.92], [4.45, 3.17, 14.29], [6.7, 4.08, 15.54], [4.45, 5.0, 16.82], [6.68, 3.18, 18.11], [4.45, 4.09, 19.4], [6.68, 5.0, 20.69], [4.45, 3.17, 21.97], [6.68, 4.1, 23.26], [6.68, 6.83, 2.61], [4.45, 5.9, 3.9], [6.68, 7.74, 5.19], [4.45, 6.83, 6.49], [6.69, 5.92, 7.76], [4.45, 7.75, 9.04], [6.65, 6.82, 10.34], [4.45, 5.95, 11.58], [6.69, 7.7, 12.96], [4.45, 5.88, 14.31], [6.68, 6.8, 15.54], [4.45, 7.72, 16.83], [6.68, 5.91, 18.11], [4.45, 6.82, 19.4], [6.68, 7.72, 20.69], [4.45, 5.9, 21.97], [6.68, 6.83, 23.26], [11.14, 4.1, 2.62], [8.91, 3.18, 3.91], [11.14, 5.01, 5.18], [8.91, 4.1, 6.48], [11.13, 3.21, 7.76], [8.91, 5.0, 9.09], [11.13, 4.09, 10.34], [11.14, 5.0, 12.92], [8.9, 3.2, 14.17], [11.12, 4.08, 15.55], [8.91, 5.0, 16.8], [11.13, 3.18, 18.11], [8.91, 4.08, 19.39], [11.14, 5.0, 20.69], [8.91, 3.17, 21.97], [11.14, 4.1, 23.26], [11.14, 6.83, 2.61], [8.91, 5.91, 3.9], [11.14, 7.74, 5.19], [8.91, 6.81, 6.48], [11.13, 5.92, 7.76], [8.91, 7.73, 9.04], [11.16, 6.82, 10.34], [8.9, 5.88, 11.57], [11.12, 7.71, 12.95], [8.9, 5.92, 14.28], [11.13, 6.8, 15.54], [8.91, 7.74, 16.83], [11.13, 5.91, 18.11], [8.91, 6.81, 19.4], [11.14, 7.72, 20.69], [8.91, 5.9, 21.97], [11.14, 6.83, 23.26], [-0.0, 0.96, 11.65]], "top_of_the_easiest_route_A": [[2.23, 0.47, 0.0], [0.0, 2.27, 1.36], [0.0, 2.27, 24.51], [6.68, 0.47, 0.0], [4.46, 2.27, 1.36], [4.46, 2.27, 24.51], [6.68, 3.2, 0.0], [4.46, 5.0, 1.36], [4.46, 5.0, 24.51], [6.68, 5.92, 0.0], [4.46, 7.73, 1.36], [4.46, 7.73, 24.51], [11.14, 3.2, 0.0], [8.91, 5.0, 1.36], [8.91, 5.0, 24.51], [11.14, 5.92, 0.0], [8.91, 7.73, 1.36], [8.91, 7.73, 24.51], [2.22, 1.38, 2.62], [-0.0, 0.46, 3.91], [2.23, 2.3, 5.19], [-0.0, 1.4, 6.47], [2.23, 0.49, 7.76], [-0.0, 2.32, 9.08], [2.28, 1.42, 10.3], [2.22, 2.22, 12.95], [-0.0, 0.41, 14.36], [2.23, 1.32, 15.56], [-0.0, 2.26, 16.83], [2.22, 0.43, 18.11], [-0.0, 1.33, 19.39], [2.23, 2.26, 20.69], [-0.0, 0.44, 21.97], [2.23, 1.36, 23.26], [6.68, 1.38, 2.62], [4.45, 0.46, 3.9], [6.68, 2.3, 5.19], [4.45, 1.39, 6.49], [6.68, 0.49, 7.76], [4.45, 2.33, 9.04], [6.63, 1.42, 10.3], [4.45, 0.52, 11.56], [6.68, 2.22, 12.95], [4.45, 0.4, 14.3], [6.68, 1.32, 15.56], [4.45, 2.23, 16.82], [6.68, 0.42, 18.11], [4.45, 1.34, 19.39], [6.68, 2.26, 20.69], [4.45, 0.43, 21.97], [6.68, 1.36, 23.26], [6.68, 4.11, 2.61], [4.45, 3.19, 3.9], [6.68, 5.03, 5.19], [4.45, 4.13, 6.49], [6.69, 3.23, 7.77], [4.45, 5.04, 9.09], [6.63, 4.15, 10.36], [4.45, 3.26, 11.61], [6.73, 4.88, 12.97], [4.45, 3.17, 14.29], [6.65, 4.05, 15.54], [4.45, 4.97, 16.82], [6.68, 3.16, 18.11], [4.45, 4.08, 19.39], [6.68, 4.98, 20.69], [4.45, 3.16, 21.97], [6.68, 4.09, 23.26], [6.68, 6.84, 2.61], [4.45, 5.92, 3.9], [6.68, 7.75, 5.19], [4.45, 6.85, 6.47], [6.69, 5.95, 7.78], [4.45, 7.74, 8.97], [6.63, 6.84, 10.38], [4.45, 6.06, 12.8], [6.75, 7.66, 12.98], [6.65, 6.75, 15.52], [4.45, 7.68, 16.81], [6.68, 5.89, 18.1], [4.46, 6.8, 19.4], [6.68, 7.71, 20.69], [4.45, 5.89, 21.96], [6.68, 6.82, 23.26], [11.14, 4.11, 2.61], [8.91, 3.19, 3.9], [11.14, 5.03, 5.19], [8.91, 4.11, 6.49], [11.13, 3.23, 7.77], [8.91, 5.07, 9.07], [11.18, 4.15, 10.36], [8.91, 3.32, 11.58], [11.08, 4.89, 12.97], [8.91, 3.12, 14.3], [11.16, 4.05, 15.55], [8.91, 4.97, 16.83], [11.14, 3.16, 18.11], [8.91, 4.07, 19.4], [11.14, 4.98, 20.69], [8.91, 3.16, 21.97], [11.14, 4.09, 23.26], [11.14, 6.84, 2.62], [8.91, 5.92, 3.91], [11.14, 7.75, 5.19], [8.91, 6.85, 6.48], [11.13, 5.95, 7.78], [8.91, 7.76, 9.06], [11.18, 6.84, 10.38], [8.91, 5.97, 11.57], [11.07, 7.66, 12.98], [8.91, 5.85, 14.31], [11.17, 6.75, 15.52], [8.91, 7.7, 16.82], [11.14, 5.89, 18.1], [8.91, 6.79, 19.39], [11.14, 7.71, 20.69], [8.91, 5.89, 21.97], [11.14, 6.82, 23.26], [-0.0, 0.47, 11.6]]}, "run_times": ["search for forms and paths on the learned potential PET-MAD, 12 runs (119 to 129 atoms): 3 to 2,597 s each on 8 vCPUs (AMD EPYC, Intel Xeon).", "search for forms and paths on the learned potential PET-MAD, 2 runs (119 to 121 atoms): 503 to 4,505 s each on 16 vCPUs (AMD EPYC).", "force constants on the learned potential PET-MAD, from which DFT's optimiser starts, 7 runs (119 to 120 atoms): 27 to 236 s each on 8 vCPUs (AMD EPYC, Intel Xeon).", "r²SCAN relaxations of forms, paths and saddles in the DFT code, 7 runs (119 to 120 atoms): 13 to 107 s each on one H100.", "r²SCAN single point, with a search for lower electronic states, in the DFT code, 18 runs (119 to 128 atoms): 32 to 49 s each on one H100.", "PBEsol stresses of the perfect crystal, for its lattice, in the DFT code (1 atoms): 5 s on 16 vCPUs (AMD EPYC).", "PBEsol single point, with a search for lower electronic states, in the DFT code, 8 runs (119 to 128 atoms): 20 to 26 s each on one H100.", "RPBE stresses of the perfect crystal, for its lattice, in the DFT code (1 atoms): 4 s on 16 vCPUs (AMD EPYC).", "RPBE single point, with a search for lower electronic states, in the DFT code, 8 runs (119 to 128 atoms): 16 to 25 s each on one H100.", "r²SCAN single point, with a search for lower electronic states, in the DFT code (120 atoms): 39 s on one H200.", "PBEsol single point, with a search for lower electronic states, in the DFT code (120 atoms): 22 s on one H200.", "RPBE single point, with a search for lower electronic states, in the DFT code (120 atoms): 23 s on one H200.", "r²SCAN relaxations of forms, paths and saddles in the DFT code, 5 runs (127 to 128 atoms): 353 to 1,142 s each on 8 vCPUs (AMD EPYC 9755).", "r²SCAN single point, with a search for lower electronic states, in the DFT code (128 atoms): 265 s on 16 vCPUs (AMD EPYC).", "PBEsol single point, with a search for lower electronic states, in the DFT code (128 atoms): 143 s on 16 vCPUs (AMD EPYC).", "RPBE single point, with a search for lower electronic states, in the DFT code (128 atoms): 108 s on 16 vCPUs (AMD EPYC)."]}